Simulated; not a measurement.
{"formula": "Ti6NbRu5", "space_group": "Immm", "property": "orbital make-up of the electronic states", "method": {"name": "r²SCAN, with Löwdin's projections of the states", "program": "our DFT code", "known_error": "In our tests on 61 crystals, our DFT code and VASP agreed within 0.05 eV on a centre and 1 point on a share nine times in ten, but another choice of orbitals often changes a share by 10 to 60% of itself, and typically moves a centre by 0.1 eV, or by 0.3 for an early metal's d and 0.7 for a metal's p."}, "notes": ["Our DFT code projects the states on free atoms' orbitals, made orthogonal by Löwdin's method, and our own script averages over energy, so counts and shares are approximate.", "A shell's centre is the mean energy of the middle 80% of its filled states, over all its element's atoms, and its marks are the means around their 10% and 90% points. Its count includes its share of the bonds, so a formally empty shell has one too.", "Energies are from the Fermi level, and states are counted down to −12 eV, or −17 for Ti 3d and Nb 4d. A shell may have gaps between its marks, so its centre is a mean and needn't be a level. Weight in a distant band can pull a mark far out, and the centre too.", "Densities of states are of both spins, and are converged to about 5%, except beside narrow peaks and in dips. Those at the Fermi level are averaged over about 0.1 eV, so beside a steep edge they take in its tail.", "The rest of the states lies in shells that aren't named, such as most elements' outer s, or in no orbital, as between the atoms. Most metals' empty p shells aren't projected on, so their neighbours' counts and shares take in part of that weight."], "structure": {"cell": {"a": 4.376, "b": 6.185, "c": 13.134}, "sites": [["Ti", "4g", 0, 0.2556, 0], ["Ti", "8l", 0, 0.2478, 0.3309], ["Nb", "2b", 0, 0.5, 0.5], ["Ru", "2c", 0.5, 0.5, 0], ["Ru", "4i", 0, 0, 0.168], ["Ru", "4j", 0.5, 0, 0.3331]], "relaxed_in": "r²SCAN", "starting_structure": "a guess, made by putting other elements into a known structure and scaling its cell"}, "values": {"filled_shells": {"Ti 3d": {"electrons_per_atom": 2.8, "centre_eV": -2.07, "lower_mark_eV": -4.0, "upper_mark_eV": -0.4}, "Nb 4d": {"electrons_per_atom": 4.6, "centre_eV": -1.59, "lower_mark_eV": -3.8, "upper_mark_eV": -0.2}, "Ru 4d": {"electrons_per_atom": 7.4, "centre_eV": -2.62, "lower_mark_eV": -4.0, "upper_mark_eV": -1.2}}, "states_at_the_fermi_level_per_eV_per_atom": 0.66, "mean_states_per_eV_per_atom_in_ranges_from_the_fermi_level": {"−1.5 to 0 eV": 0.95, "−0.3 to 0 eV": 0.85, "0 to 0.3 eV": 0.51, "0 to 1.5 eV": 0.64}, "shares_at_the_fermi_level_percent": {"Ti 3d": 39, "Ru 4d": 24, "Nb 4d": 21, "the rest": 16}, "states_at_the_fermi_level_per_eV_per_atom_of_its_element": {"Ti 3d": 0.52, "Nb 4d": 1.69, "Ru 4d": 0.38}}, "ground_state": {"method": "r²SCAN", "program": "our DFT code", "energy_above_hull_meV_per_atom": 56, "magnetic_order": "none"}, "notes_on_the_results": {"notes": ["Within 1.5 eV of the Fermi level the density of states, per eV and atom and averaged over about 0.1 eV, is highest (2.13) at the upper end of that range. Within 1.5 eV of the Fermi level it is lowest (0.21) at +0.60 eV."]}, "run_times": {"this_property": ["Our DFT code, r²SCAN single point with density of states (12 atoms, 9×9×9 k-mesh, 16×16×16 k-mesh for the density of states): 59 s on 16 vCPUs (AMD EPYC)."]}}